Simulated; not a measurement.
{"series": "Mo clusters on bare θ-TaN(0001), ending in Ta", "what_changes": "the number of atoms", "about": "These values are gathered from the members' own records, and the series may have further members that aren't given here. A pair of members is compared in the methods that have both. The methods disagree on it if two put it in opposite orders, each by more than any stated margin, and it's otherwise too close to tell if one is within that margin. Signs are counted likewise. A percentage is null where the mean size is within the margin. Agreement between methods doesn't show that they're right.", "quantities": [{"quantity": "binding of the last atom, against a lone adatom, in eV", "methods_and_checks": ["Slab DFT in our DFT code, on the lowest flat and heaped clusters that a search with learned potentials and DFT found. Each semilocal method relaxed those, and any hybrid's or VASP's values are single points. A positive binding is a gain. One that breaks or much stretches a bond of the slab counts as reacted, and is used only where no other was found, or where most clusters react. A cluster is heaped if an atom sits on top of others, or stands over 1.2 Å above one and clearly further from the slab, so an upright one counts. Any other is called flat, and can be tilted, puckered or even three-dimensional. Either may be a saddle. This method missed our own marks against measurements. In r²SCAN+rVV10, dimers' binding on metals had a median error of 47% (0.09 eV; always guessing the measured median gives 34%), too strong in 6 of 14, with the right sign in 10 of 11 changes over 0.1 eV. Lone atoms' binding, nearly all on metals, had a median error of 26% (0.53 eV; always guessing the measured median gives 15%), too strong in 21 of 26, with the right sign in 48 of 62 changes over 0.1 eV. Whether the flat cluster of six is the lower gave the observed wetting in 50 of 59 pairs, and wrongly said 'wets' in 9 and 'does not wet' in 0, while guessing that metals alone are wetted gets 50. No nitride, silica or passivated face was among these. The search can miss a form's lowest cluster, and the slab, its mesh or a sheet's cell can be too small. A search of twice the effort from another seed, on 25 random pairs whose surface mostly stays intact, ended over 0.1 eV lower for 8 of 129 structures and as much higher for 1 (by at most 1.2 eV, or 11% of that one's binding against free atoms). It found 6 forms that the first hadn't, and missed 3. With a denser mesh (and a metal one layer thicker) or a wider sheet, the binding per atom of 12 clusters of four against free atoms moved by at most 0.09 eV (2%). Heaped less flat moved by at most 0.11 eV (10% of its mean size), but for one case whose new search missed the lowest heap, by 2.0 eV."], "members": [{"member": "2 atoms", "note": "Its own record lists doubts.", "PBEsol": 0.89, "r²SCAN+rVV10": 0.7, "RPBE": 0.71}, {"member": "3 atoms", "note": "Its own record lists doubts.", "PBEsol": 0.41, "RPBE": 0.22}, {"member": "4 atoms", "note": "Its own record lists doubts.", "PBEsol": 0.97, "r²SCAN+rVV10": 0.71, "RPBE": 0.68}, {"member": "5 atoms", "note": "Its own record lists doubts.", "PBEsol": 0.44, "RPBE": 0.14}, {"member": "6 atoms", "note": "Its own record lists doubts.", "PBEsol": 0.67, "r²SCAN+rVV10": 0.54, "RPBE": 0.49}]}, {"quantity": "energy per atom over the bulk metal, in eV", "methods_and_checks": ["Slab DFT in our DFT code, on the lowest flat and heaped clusters that a search with learned potentials and DFT found. Each semilocal method relaxed those, and any hybrid's or VASP's values are single points. A positive binding is a gain. One that breaks or much stretches a bond of the slab counts as reacted, and is used only where no other was found, or where most clusters react. A cluster is heaped if an atom sits on top of others, or stands over 1.2 Å above one and clearly further from the slab, so an upright one counts. Any other is called flat, and can be tilted, puckered or even three-dimensional. Either may be a saddle. This method missed our own marks against measurements. In r²SCAN+rVV10, dimers' binding on metals had a median error of 47% (0.09 eV; always guessing the measured median gives 34%), too strong in 6 of 14, with the right sign in 10 of 11 changes over 0.1 eV. Lone atoms' binding, nearly all on metals, had a median error of 26% (0.53 eV; always guessing the measured median gives 15%), too strong in 21 of 26, with the right sign in 48 of 62 changes over 0.1 eV. Whether the flat cluster of six is the lower gave the observed wetting in 50 of 59 pairs, and wrongly said 'wets' in 9 and 'does not wet' in 0, while guessing that metals alone are wetted gets 50. No nitride, silica or passivated face was among these. The search can miss a form's lowest cluster, and the slab, its mesh or a sheet's cell can be too small. A search of twice the effort from another seed, on 25 random pairs whose surface mostly stays intact, ended over 0.1 eV lower for 8 of 129 structures and as much higher for 1 (by at most 1.2 eV, or 11% of that one's binding against free atoms). It found 6 forms that the first hadn't, and missed 3. With a denser mesh (and a metal one layer thicker) or a wider sheet, the binding per atom of 12 clusters of four against free atoms moved by at most 0.09 eV (2%). Heaped less flat moved by at most 0.11 eV (10% of its mean size), but for one case whose new search missed the lowest heap, by 2.0 eV."], "members": [{"member": "2 atoms", "note": "Its own record lists doubts.", "PBEsol": 0.78, "r²SCAN+rVV10": 0.66, "RPBE": 0.53}, {"member": "3 atoms", "note": "Its own record lists doubts.", "PBEsol": 0.79, "r²SCAN+rVV10": 0.67, "RPBE": 0.58}, {"member": "4 atoms", "note": "Its own record lists doubts.", "PBEsol": 0.66, "r²SCAN+rVV10": 0.58, "RPBE": 0.49}, {"member": "5 atoms", "note": "Its own record lists doubts.", "PBEsol": 0.68, "r²SCAN+rVV10": 0.63, "RPBE": 0.54}, {"member": "6 atoms", "note": "Its own record lists doubts.", "PBEsol": 0.66, "r²SCAN+rVV10": 0.6, "RPBE": 0.52}], "agreement": {"margin": 0.04, "all methods": {"on_each_member's_sign": {"agree": 5, "disagree": 0}, "on_each_pair's_order": {"agree": 2, "disagree": 0, "too_close_to_tell": 8}}, "r²SCAN+rVV10 against PBEsol": {"on_each_member's_sign": {"agree": 5, "disagree": 0}, "on_each_pair's_order": {"agree": 4, "disagree": 0, "too_close_to_tell": 6}, "mean_difference": -0.086, "mean_absolute_difference_as_percent_of_the_mean_size": 12.0, "mean_absolute_difference_in_changes_between_members_as_percent_of_their_mean_size": 52.6}, "RPBE against PBEsol": {"on_each_member's_sign": {"agree": 5, "disagree": 0}, "on_each_pair's_order": {"agree": 2, "disagree": 0, "too_close_to_tell": 8}, "mean_difference": -0.182, "mean_absolute_difference_as_percent_of_the_mean_size": 25.5, "mean_absolute_difference_in_changes_between_members_as_percent_of_their_mean_size": 76.3}}}, {"quantity": "heaped less flat, for the whole cluster (positive if flat is lower), in eV", "methods_and_checks": ["Slab DFT in our DFT code, on the lowest flat and heaped clusters that a search with learned potentials and DFT found. Each semilocal method relaxed those, and any hybrid's or VASP's values are single points. A positive binding is a gain. One that breaks or much stretches a bond of the slab counts as reacted, and is used only where no other was found, or where most clusters react. A cluster is heaped if an atom sits on top of others, or stands over 1.2 Å above one and clearly further from the slab, so an upright one counts. Any other is called flat, and can be tilted, puckered or even three-dimensional. Either may be a saddle. This method missed our own marks against measurements. In r²SCAN+rVV10, dimers' binding on metals had a median error of 47% (0.09 eV; always guessing the measured median gives 34%), too strong in 6 of 14, with the right sign in 10 of 11 changes over 0.1 eV. Lone atoms' binding, nearly all on metals, had a median error of 26% (0.53 eV; always guessing the measured median gives 15%), too strong in 21 of 26, with the right sign in 48 of 62 changes over 0.1 eV. Whether the flat cluster of six is the lower gave the observed wetting in 50 of 59 pairs, and wrongly said 'wets' in 9 and 'does not wet' in 0, while guessing that metals alone are wetted gets 50. No nitride, silica or passivated face was among these. The search can miss a form's lowest cluster, and the slab, its mesh or a sheet's cell can be too small. A search of twice the effort from another seed, on 25 random pairs whose surface mostly stays intact, ended over 0.1 eV lower for 8 of 129 structures and as much higher for 1 (by at most 1.2 eV, or 11% of that one's binding against free atoms). It found 6 forms that the first hadn't, and missed 3. With a denser mesh (and a metal one layer thicker) or a wider sheet, the binding per atom of 12 clusters of four against free atoms moved by at most 0.09 eV (2%). Heaped less flat moved by at most 0.11 eV (10% of its mean size), but for one case whose new search missed the lowest heap, by 2.0 eV."], "members": [{"member": "4 atoms", "note": "Its own record lists doubts.", "PBEsol": 1.75, "r²SCAN+rVV10": 1.89, "RPBE": 1.56}, {"member": "5 atoms", "note": "Its own record lists doubts.", "PBEsol": 1.36, "r²SCAN+rVV10": 1.43, "RPBE": 1.17}, {"member": "6 atoms", "note": "Its own record lists doubts.", "PBEsol": 0.78, "r²SCAN+rVV10": 0.97, "RPBE": 0.78}], "agreement": {"margin": 0.05, "all methods": {"on_each_member's_sign": {"agree": 3, "disagree": 0}, "on_each_pair's_order": {"agree": 3, "disagree": 0}}, "r²SCAN+rVV10 against PBEsol": {"on_each_member's_sign": {"agree": 3, "disagree": 0}, "on_each_pair's_order": {"agree": 3, "disagree": 0}, "mean_difference": 0.133, "mean_absolute_difference_as_percent_of_the_mean_size": 10.3, "mean_absolute_difference_in_changes_between_members_as_percent_of_their_mean_size": 12.4}, "RPBE against PBEsol": {"on_each_member's_sign": {"agree": 3, "disagree": 0}, "on_each_pair's_order": {"agree": 3, "disagree": 0}, "mean_difference": -0.127, "mean_absolute_difference_as_percent_of_the_mean_size": 9.8, "mean_absolute_difference_in_changes_between_members_as_percent_of_their_mean_size": 19.6}}}]}